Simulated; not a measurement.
{"material": "R-3c TeO₃(11-20) on F-43m CdS(110)", "family": "junctions of semiconductors and insulators", "design": {"substrate": "CdS F-43m", "film": "TeO3", "fit": 1}, "method": "One abrupt interface between two stoichiometric slabs in vacuum, at 0 K, with the film strained to the substrate. Indices are on the axes of each space group's standard setting. Each crystal was relaxed beforehand in r²SCAN+rVV10 in VASP. The learned potential PET-MAD ranked its faces and endings, and with D3 chose the arrangement, and but for magnetic metals and some other magnets set the film's thinning and inner displacements and each slab's far face, which DFT holds as they are. r²SCAN+rVV10 in our DFT code (PAW, 480 eV, dipole correction) relaxed up to 6 Å on each side of the interface, and the same atoms of each slab alone, for up to three pairs of endings. The values are those of the pair with the highest work of separation less the cost of its two cuts, which is the potential's less what the bare slabs gain in DFT. Band edges are those of the unstrained bulk crystals in HSE06, plus any spin–orbit shift from r²SCAN in VASP, lined up by the atoms' potentials in each slab's middle, and followed to the interface along any field there.", "check_against_measurements": {"summary": "The valence offsets were compared with published measurements on 103 pairs, whatever face was measured, and the conduction offsets on 40, many of them derived from measured gaps. They were 0.91 and 0.93 eV off (root mean square). Half of the valence offsets were within 0.38 eV, but 19 missed by over 1 eV, and the worst by 3.9 eV. Sorted afterwards, those with a face that is said to be made neutral by a partly filled plane, or with a warning of a field, did no better than predicting no change, and those with a gap of over 6 eV were about 1.2 eV off. The work and the dipole are unchecked. About a fifth of the library was added after this comparison: most of its magnets, ordered alloys and semimetals, every crystal of over 24 atoms, and those with Pr, Nd or a noble gas.", "properties": {"valence offset": {"bar": "missed, with a mean error in a change of 0.92 eV, against a bar of 0.35 and 1.76 for predicting no change", "least_change_taken_as_resolved": "0.95 eV"}, "conduction offset": {"bar": "missed, with a mean error in a change of 0.70 eV, against a bar of 0.35 and 1.42 for predicting no change", "least_change_taken_as_resolved": "0.95 eV"}}}, "known_limit": "Our DFT code often warns that a k-mesh, which is shifted off Γ, lacks the crystal's symmetry. For 107 bulk crystals with that warning, the HSE06 gaps were within 0.1 eV of VASP's. Its effect on the slabs is untested.", "warnings": ["Nothing tests how far the two crystals would react in time, or whether this interface could be grown. Other faces, endings or oxygen contents can give very different values."], "caution": "Some of these results are doubtful; see the notes after them.", "substrate": {"formula": "CdS", "space_group": "F-43m", "lattice_lengths_A": [5.862, 5.862, 5.862], "face": "(110)", "cells_in_the_ending": 1, "outer_planes_before_relaxing": "CdS, CdS at 2.1 Å", "on_the_relaxed_bare_face": "each element's outermost atom lies at a depth of 0.0 Å for S and 0.7 Å for Cd", "hse06_gap_eV": 2.11, "r2scan_rvv10_gap_without_spin_orbit_coupling_eV": 1.5, "spin_orbit_coupling_included": true, "bare_ionisation_energy_eV": 6.7, "bare_electron_affinity_eV": 4.59}, "film": {"formula": "TeO3", "space_group": "R-3c", "lattice_lengths_A": [4.883, 4.883, 13.041], "face": "(11-20)", "cells_in_the_ending": 1, "outer_planes_before_relaxing": "O, O₂ at 0.8 Å, Te₂ at 1.6 Å, O₃ at 2.4 Å (the cut goes through a plane of O₃, and leaves it partly filled, with O)", "on_the_relaxed_bare_face": "each element's outermost atom lies at a depth of 0.0 Å for O and 1.6 Å for Te", "note": "The lattice lengths are the unstrained crystal's, and the bare levels the strained film's.", "hse06_gap_eV": 3.15, "r2scan_rvv10_gap_without_spin_orbit_coupling_eV": 2.13, "spin_orbit_coupling_included": true, "bare_ionisation_energy_eV": 9.89, "bare_electron_affinity_eV": 6.75}, "fit": "2 cells of TeO₃(11-20) on 3 of CdS(110), with [2-201] along [1-1-2], in 72.9 Å² and 194 atoms; the film is strained by +4.0% and −4.6% in the plane and +1.2% along its normal", "values": {"valence_offset_eV": -1.91, "conduction_offset_eV": -0.87, "work_of_separation_J_per_m2": 1.34, "shortest_distance_across_A": 1.64, "interface_dipole_eV": 1.29, "alignment": "staggered (type II), with the lower conduction edge in TeO₃ and the higher valence edge in CdS"}, "standard_errors": {}, "definitions": {"valence_offset_eV": "The film's valence edge less the substrate's.", "conduction_offset_eV": "The film's conduction edge less the substrate's.", "work_of_separation_J_per_m2": "The energy to part the interface into two relaxed slabs, with the film still strained.", "shortest_distance_across_A": "The shortest distance between an atom of the substrate and one of the film.", "interface_dipole_eV": "How far joining raises the film's levels against the substrate's, from where a common vacuum level puts them."}, "search": ["the learned potential PET-MAD, with D3's dispersion, relaxed 48 placings of 2 pairs of endings, and has a work of separation of 1.36 J/m² for this one", "CdS ends, before relaxing and in one cell of its face, in CdS, CdS at 2.1 Å", "TeO₃ ends, before relaxing and in one cell of its face, in O, O₂ at 0.8 Å, Te₂ at 1.6 Å, O₃ at 2.4 Å (the cut goes through a plane of O₃, and leaves it partly filled, with O)"], "other_endings": ["in the same DFT with TeO₃ ending in O₃, Te₂ at 0.9 Å, O₃ at 1.7 Å, O₃ at 2.5 Å, which ranks 0.29 J/m² behind: valence offset −2.31 eV, conduction offset −1.27 eV, dipole +2.32 eV and work of separation 1.19 J/m², with a bare ionisation energy of 11.33 eV for TeO₃ and O–S nearest across (its joined cell's furthest atom, of O, moved 1.87 Å; less sure, for states deep in a bare slab's gap and a rearranged joined cell)"], "bonding": "shortest distance across 1.64 Å (O–S, the film's atom first); contacts within 1.17 times their covalent radii and 0.7 Å of both atoms' shortest: O–S 2.7 per nm² at 1.64–1.68 Å, O–Cd 5.5 per nm² at 2.15–2.31 Å", "structure": {"cell_A": [[4.145, 5.862, 0.0], [-8.29, 5.862, 0.0], [0.0, 0.0, 56.0]], "symbols": "Cd S Cd S Cd S Cd S Cd S Cd S Cd S Cd S Cd S Cd S Cd S Cd S Cd S Cd S Cd S Cd S Cd S Cd S Cd S Cd S Cd S Cd S Cd S Cd S Cd S Cd S Cd S Cd S Cd S Cd S Cd S Cd S Cd S O O O Te Te O O O O O O Te Te O O O O O O Te Te O O O O O O Te Te O O O O O O Te Te O O O O O O Te Te O O O O O O Te Te O O O O O O Te Te O O O O O O Te Te O O O O O O Te Te O O O O O O Te Te O O O O O O Te Te O O O O O O Te Te O O O O O O Te Te O O O O O O Te Te O O O O O O Te Te O O O", "substrate_atoms": 66, "positions_from_the_learned_potential_A": [[-4.14, 6.3, 7.38], [-2.06, 7.45, 6.73], [-2.07, 8.83, 8.83], [-4.14, 10.28, 9.0], [-4.14, 5.91, 11.06], [-2.07, 7.37, 10.97], [-2.07, 8.79, 13.07], [-4.15, 10.26, 13.07], [-4.15, 5.86, 15.15], [-2.07, 7.33, 15.15], [-2.07, 8.79, 17.22], [-4.15, 10.26, 17.22], [-4.15, 5.86, 19.29], [-2.07, 7.33, 19.29], [-2.07, 8.79, 21.36], [-4.15, 10.26, 21.36], [-4.19, 5.83, 23.46], [-2.06, 7.18, 23.28], [-2.13, 8.61, 25.32], [-4.28, 9.99, 25.13], [-3.77, 5.58, 27.6], [-2.21, 7.53, 27.53], [0.01, 0.44, 7.38], [-6.21, 7.45, 6.73], [2.08, 2.96, 8.83], [0.01, 4.42, 9.0], [0.0, 0.05, 11.06], [-6.21, 7.37, 10.97], [2.07, 2.93, 13.07], [0.0, 4.4, 13.07], [0.0, 0.0, 15.15], [-6.22, 7.33, 15.15], [2.07, 2.93, 17.22], [0.0, 4.4, 17.22], [0.0, 0.0, 19.29], [-6.22, 7.33, 19.29], [2.07, 2.93, 21.36], [0.0, 4.4, 21.36], [-0.11, 0.09, 23.37], [-6.27, 7.31, 23.42], [1.81, 2.93, 25.5], [0.05, 4.69, 25.68], [-3.84, 11.01, 27.27], [-6.17, 6.97, 27.25], [0.01, 6.3, 7.38], [-2.06, 1.59, 6.73], [-2.07, 2.96, 8.83], [-4.14, 4.42, 9.0], [0.0, 5.91, 11.06], [-2.07, 1.51, 10.97], [-2.07, 2.93, 13.07], [-4.15, 4.4, 13.07], [0.0, 5.86, 15.15], [-2.07, 1.47, 15.15], [-2.07, 2.93, 17.22], [-4.15, 4.4, 17.22], [0.0, 5.86, 19.29], [-2.07, 1.47, 19.29], [-2.07, 2.93, 21.36], [-4.15, 4.4, 21.36], [0.12, 5.88, 23.42], [-2.07, 1.64, 23.58], [-1.98, 3.21, 25.83], [-4.22, 4.29, 25.43], [0.13, 6.79, 27.22], [-1.43, 1.3, 27.48], [1.48, 3.29, 49.27], [0.26, 4.21, 48.98], [2.56, 5.63, 48.28], [1.6, 4.19, 47.53], [-0.44, 1.34, 47.6], [0.65, 2.76, 46.71], [-2.08, 1.94, 46.8], [-5.01, 9.48, 46.78], [1.18, 5.23, 45.98], [-0.0, 0.34, 46.02], [-5.6, 7.16, 45.78], [-6.66, 5.72, 45.09], [-4.59, 8.64, 45.08], [-3.56, 10.12, 44.41], [2.09, 3.33, 44.21], [-0.91, 2.23, 44.21], [-7.13, 6.66, 43.5], [0.01, 4.77, 43.48], [2.66, 5.71, 43.27], [1.62, 4.24, 42.57], [-0.45, 1.31, 42.57], [0.59, 2.78, 41.9], [-2.08, 1.87, 41.7], [-5.04, 9.56, 41.7], [1.18, 5.16, 40.96], [-0.0, 0.41, 40.96], [-5.63, 7.18, 40.76], [-6.67, 5.71, 40.1], [-4.59, 8.64, 40.1], [-3.55, 10.11, 39.43], [2.07, 3.33, 39.23], [-0.89, 2.23, 39.23], [-7.11, 6.62, 38.49], [-0.0, 4.8, 38.49], [2.66, 5.71, 38.29], [1.62, 4.24, 37.63], [-0.45, 1.31, 37.63], [0.59, 2.78, 36.96], [-2.08, 1.87, 36.76], [-5.04, 9.56, 36.76], [1.18, 5.16, 36.02], [-0.0, 0.41, 36.02], [-5.63, 7.18, 35.82], [-6.67, 5.71, 35.16], [-4.59, 8.64, 35.16], [-3.56, 10.11, 34.45], [2.1, 3.3, 34.22], [-0.93, 2.27, 34.2], [-7.15, 6.64, 33.54], [0.01, 4.79, 33.52], [2.63, 5.73, 33.31], [1.62, 4.26, 32.65], [-0.46, 1.33, 32.6], [0.6, 2.8, 31.94], [-2.06, 1.71, 31.59], [-5.0, 9.72, 31.7], [1.15, 5.07, 30.9], [0.11, 0.45, 30.98], [-5.61, 7.28, 31.16], [-2.58, 2.79, 30.04], [-0.55, 5.58, 30.19], [0.48, 7.21, 29.41], [-1.08, 1.89, 28.94], [-6.73, 7.35, 28.75], [-2.67, 6.22, 49.27], [-3.88, 7.14, 48.98], [-1.59, 8.56, 48.28], [-2.55, 7.12, 47.53], [-4.58, 4.27, 47.6], [-3.49, 5.69, 46.71], [-6.22, 4.87, 46.8], [-0.87, 6.55, 46.78], [-2.96, 8.17, 45.98], [-4.15, 3.27, 46.02], [-1.46, 4.23, 45.78], [-2.52, 2.78, 45.09], [-0.45, 5.71, 45.08], [0.59, 7.19, 44.41], [-2.06, 6.26, 44.21], [-5.06, 5.16, 44.21], [-2.98, 3.73, 43.5], [-4.13, 7.7, 43.48], [-1.48, 8.64, 43.27], [-2.52, 7.18, 42.57], [-4.59, 4.24, 42.57], [-3.55, 5.71, 41.9], [-6.22, 4.8, 41.7], [-0.89, 6.63, 41.7], [-2.96, 8.09, 40.96], [-4.15, 3.34, 40.96], [-1.49, 4.25, 40.76], [-2.52, 2.78, 40.1], [-0.45, 5.71, 40.1], [0.59, 7.17, 39.43], [-2.08, 6.26, 39.23], [-5.04, 5.16, 39.23], [-2.96, 3.69, 38.49], [-4.15, 7.73, 38.49], [-1.49, 8.64, 38.29], [-2.52, 7.18, 37.63], [-4.59, 4.24, 37.63], [-3.55, 5.71, 36.96], [-6.22, 4.8, 36.76], [-0.89, 6.63, 36.76], [-2.96, 8.09, 36.02], [-4.15, 3.34, 36.02], [-1.49, 4.25, 35.82], [-2.52, 2.78, 35.16], [-0.45, 5.71, 35.16], [0.58, 7.18, 34.45], [-2.07, 6.21, 34.25], [-5.05, 5.18, 34.23], [-2.98, 3.68, 33.52], [-4.14, 7.73, 33.51], [-1.48, 8.61, 33.33], [-2.53, 7.16, 32.67], [-4.59, 4.22, 32.64], [-3.53, 5.69, 31.93], [-6.22, 4.74, 31.77], [-0.93, 6.6, 31.74], [-2.92, 8.07, 30.96], [-4.16, 3.28, 31.03], [-1.49, 4.06, 30.97], [-6.47, 5.84, 30.22], [-4.58, 8.62, 30.22], [-3.44, 10.41, 29.28], [-4.94, 5.34, 29.35], [-2.75, 3.81, 28.48]], "relaxed_positions_A": [[-4.14, 6.3, 7.38], [-2.06, 7.45, 6.73], [-2.07, 8.83, 8.83], [-4.14, 10.28, 9.0], [-4.14, 5.91, 11.06], [-2.07, 7.37, 10.97], [-2.07, 8.79, 13.07], [-4.15, 10.26, 13.07], [-4.15, 5.86, 15.15], [-2.07, 7.33, 15.15], [-2.07, 8.79, 17.22], [-4.15, 10.26, 17.22], [-4.15, 5.86, 19.29], [-2.07, 7.33, 19.29], [-2.07, 8.79, 21.36], [-4.15, 10.26, 21.36], [-4.19, 5.83, 23.45], [-2.07, 7.2, 23.31], [-2.16, 8.62, 25.36], [-4.27, 10.01, 25.16], [-3.8, 5.58, 27.57], [-2.22, 7.54, 27.58], [0.01, 0.44, 7.38], [-6.21, 7.45, 6.73], [2.08, 2.96, 8.83], [0.01, 4.42, 9.0], [0.0, 0.05, 11.06], [-6.21, 7.37, 10.97], [2.07, 2.93, 13.07], [0.0, 4.4, 13.07], [0.0, 0.0, 15.15], [-6.22, 7.33, 15.15], [2.07, 2.93, 17.22], [0.0, 4.4, 17.22], [0.0, 0.0, 19.29], [-6.22, 7.33, 19.29], [2.07, 2.93, 21.36], [0.0, 4.4, 21.36], [-0.07, 0.07, 23.36], [-6.26, 7.31, 23.44], [1.81, 2.94, 25.51], [0.07, 4.73, 25.69], [-3.91, 11.1, 27.29], [-6.18, 6.98, 27.24], [0.01, 6.3, 7.38], [-2.06, 1.59, 6.73], [-2.07, 2.96, 8.83], [-4.14, 4.42, 9.0], [0.0, 5.91, 11.06], [-2.07, 1.51, 10.97], [-2.07, 2.93, 13.07], [-4.15, 4.4, 13.07], [0.0, 5.86, 15.15], [-2.07, 1.47, 15.15], [-2.07, 2.93, 17.22], [-4.15, 4.4, 17.22], [0.0, 5.86, 19.29], [-2.07, 1.47, 19.29], [-2.07, 2.93, 21.36], [-4.15, 4.4, 21.36], [0.1, 5.89, 23.41], [-2.05, 1.61, 23.56], [-1.93, 3.21, 25.67], [-4.21, 4.26, 25.43], [0.13, 6.87, 27.23], [-1.46, 1.36, 27.46], [1.48, 3.3, 49.25], [0.27, 4.23, 48.97], [2.56, 5.64, 48.27], [1.6, 4.2, 47.52], [-0.43, 1.35, 47.59], [0.65, 2.77, 46.69], [-2.07, 1.95, 46.79], [-5.01, 9.49, 46.77], [1.19, 5.25, 45.97], [0.0, 0.35, 46.01], [-5.6, 7.17, 45.77], [-6.66, 5.73, 45.08], [-4.59, 8.65, 45.07], [-3.56, 10.13, 44.39], [2.09, 3.34, 44.19], [-0.91, 2.24, 44.19], [-7.12, 6.68, 43.49], [0.02, 4.78, 43.47], [2.66, 5.72, 43.26], [1.63, 4.26, 42.56], [-0.44, 1.33, 42.56], [0.59, 2.79, 41.89], [-2.07, 1.88, 41.69], [-5.03, 9.57, 41.69], [1.19, 5.17, 40.95], [-0.0, 0.42, 40.95], [-5.63, 7.19, 40.75], [-6.66, 5.72, 40.09], [-4.59, 8.65, 40.09], [-3.55, 10.12, 39.42], [2.07, 3.34, 39.22], [-0.89, 2.24, 39.22], [-7.1, 6.63, 38.48], [-0.0, 4.81, 38.48], [2.66, 5.72, 38.28], [1.63, 4.26, 37.61], [-0.44, 1.33, 37.62], [0.59, 2.79, 36.95], [-2.07, 1.88, 36.75], [-5.03, 9.57, 36.75], [1.19, 5.17, 36.01], [-0.0, 0.42, 36.01], [-5.63, 7.19, 35.81], [-6.66, 5.72, 35.14], [-4.59, 8.65, 35.14], [-3.56, 10.12, 34.48], [2.13, 3.32, 34.21], [-0.95, 2.27, 34.2], [-7.18, 6.65, 33.56], [0.05, 4.81, 33.54], [2.65, 5.74, 33.3], [1.64, 4.27, 32.63], [-0.46, 1.34, 32.59], [0.59, 2.82, 31.98], [-2.05, 1.72, 31.6], [-5.02, 9.74, 31.67], [1.12, 5.07, 30.93], [0.14, 0.48, 31.0], [-5.63, 7.32, 31.19], [-2.58, 2.8, 30.06], [-0.56, 5.58, 30.18], [0.47, 7.21, 29.49], [-1.11, 1.92, 28.96], [-6.7, 7.38, 28.79], [-2.67, 6.23, 49.25], [-3.88, 7.16, 48.97], [-1.58, 8.58, 48.27], [-2.54, 7.13, 47.52], [-4.58, 4.28, 47.59], [-3.49, 5.7, 46.69], [-6.22, 4.88, 46.79], [-0.86, 6.56, 46.77], [-2.96, 8.18, 45.97], [-4.14, 3.28, 46.01], [-1.45, 4.24, 45.77], [-2.51, 2.8, 45.08], [-0.44, 5.72, 45.07], [0.59, 7.2, 44.39], [-2.05, 6.27, 44.19], [-5.06, 5.17, 44.19], [-2.98, 3.75, 43.49], [-4.13, 7.71, 43.47], [-1.48, 8.65, 43.26], [-2.52, 7.19, 42.56], [-4.59, 4.26, 42.56], [-3.55, 5.72, 41.89], [-6.22, 4.81, 41.69], [-0.89, 6.64, 41.69], [-2.96, 8.1, 40.95], [-4.15, 3.35, 40.95], [-1.48, 4.26, 40.75], [-2.52, 2.79, 40.09], [-0.44, 5.72, 40.09], [0.59, 7.19, 39.42], [-2.07, 6.27, 39.22], [-5.03, 5.17, 39.22], [-2.96, 3.7, 38.48], [-4.15, 7.75, 38.48], [-1.48, 8.65, 38.28], [-2.52, 7.19, 37.61], [-4.59, 4.26, 37.62], [-3.55, 5.72, 36.95], [-6.22, 4.81, 36.75], [-0.89, 6.64, 36.75], [-2.96, 8.1, 36.01], [-4.15, 3.35, 36.01], [-1.48, 4.26, 35.81], [-2.52, 2.79, 35.14], [-0.44, 5.72, 35.14], [0.59, 7.19, 34.48], [-2.04, 6.23, 34.25], [-5.08, 5.18, 34.23], [-3.01, 3.7, 33.55], [-4.11, 7.74, 33.53], [-1.48, 8.62, 33.32], [-2.52, 7.17, 32.67], [-4.6, 4.24, 32.63], [-3.53, 5.71, 31.98], [-6.2, 4.77, 31.77], [-0.95, 6.58, 31.73], [-2.94, 8.08, 31.0], [-4.14, 3.29, 31.07], [-1.49, 4.07, 30.98], [-6.45, 5.87, 30.21], [-4.59, 8.59, 30.22], [-3.38, 10.45, 29.29], [-4.84, 5.48, 29.45], [-2.82, 3.83, 28.54]], "largest_force_eV_per_A": 0.057}, "notes_on_the_results": {"warnings": ["Alone, the slab of TeO₃ carries a field, by which its bare levels were moved 0.21 eV.", "Alone, the slab of TeO₃ has states deep in its gap, as a face that isn't fully reconstructed does. Its bare levels, the dipole and the work may therefore be far from a real surface's, and so may the line-up where the crystals hardly bond.", "Alone, the slab of TeO₃ has rearranged, moving an atom of O by 1.5 Å. Its bare levels are that slab's, and the work is measured against it."]}, "run_times": ["structure search with the learned potential PET-MAD and D3 (194 atoms): 956 s on 16 vCPUs (AMD EPYC).", "r²SCAN+rVV10 potentials and edges of a bulk crystal in our DFT code, 2 runs (2 to 8 atoms): 7 to 13 s each on 16 vCPUs (Intel Xeon).", "HSE06 band edges of a bulk crystal in our DFT code, 2 runs (2 to 8 atoms): 7 to 11 s each on 16 vCPUs (AMD EPYC, Intel Xeon).", "r²SCAN+rVV10 relaxation of a slab in our DFT code, 5 runs (66 to 194 atoms): 29 to 868 s each on 16 vCPUs (AMD EPYC).", "r²SCAN+rVV10 single point of a slab in our DFT code, 5 runs (66 to 194 atoms): 47 to 388 s each on 16 vCPUs (AMD EPYC)."]}